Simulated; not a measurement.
{"reaction": "Pt(CH3)2(CO)2 + SiH2Cl2 → Pt(CH3)Cl(CO)2 + SiH2ClCH3", "what": "Exchange of ligands in the gas: CH3 on Pt changes places with Cl on the Si of SiH2Cl2.", "about": "One reaction of two uncharged molecules in the gas. The first is a precursor for atomic layer or chemical vapour deposition, a fragment of one or the product of its earlier exchanges, and the other a co-reactant, etchant, by-product or radical that it may meet. Such reactions run where doses overlap, and are only analogues of those on a surface. The reaction was listed by rule, so the same pair may react faster in another way, and its molecules may never have been made. Each is taken as a monomer, though some, such as BH3 and many of Al's, dimerise. Formulas show which atoms are joined, and no multiple bonds.", "method": {"program": "PySCF 2.15.1, in Gaussian basis sets with density fitting. Elements beyond Kr have scalar-relativistic core potentials, and lighter ones no relativity.", "search": "The learned potential OrbMol-v2 searched each molecule's shapes, conformers and spins. It sought the path from random guesses with the bonds half made, and by drawing the free molecules together, and followed each saddle down on both sides. Isomers of one complex are taken to interconvert freely.", "structures": "The lowest few forms of each molecule and the lowest path's saddles were relaxed in ωB97X-D3(BJ), in def2-TZVP with def2-SVP on C and H. So were that path's intermediates, and the reactants' complex and the deepest one where the potential binds them by over 34 kJ/mol, in one whole spin. That functional also gave the harmonic vibrations (by finite differences), the dipoles, the Mayer bond orders and the Hirshfeld charges, whose free atoms are spherical, spin-restricted Hartree–Fock ones.", "energies": "Single points on those structures in def2-TZVPD, with no counterpoise correction. ωB97M-V is the main method, and each molecule has the spin that is lowest in it. Open shells are unrestricted, and so is a singlet saddle, pair's complex or molecule with a partly filled d shell, where ωB97X-D3(BJ) finds that lower. Those states were tested for stability only in that functional, from which the others start. The d⁰ molecules of Cr, Ru and Os were tested too, unless a doubt says otherwise, but are taken as open shells only where all four functionals prefer that by 8 kJ/mol or more, since exact exchange favours it. Other singlet molecules are restricted and untested. r²SCAN has no exact exchange, and usually puts barriers too low. Spin–orbit coupling is left out, but for the levels of free O, OH and halogen atoms, which are from separate first-order PBE0 runs in our DFT code.", "CCSD(T)": "On restricted Hartree–Fock orbitals with a frozen core, in def2-TZVPP, plus MP2's change on going to def2-QZVPP. It isn't extrapolated to a complete basis. Transition metals' outer s and p shells, and the d shells of Ga to Br and In to I, are correlated in these valence bases with no counterpoise correction, which overbinds their saddles and complexes (by up to 26 kJ/mol, or 39%, in a few tests in MP2).", "thermal_terms": "Ideal gases at 1 bar, of rigid rotors with unscaled harmonic vibrations, each in one conformer. The entropy of modes under about 100 cm⁻¹ is damped by Grimme's formula. All the methods share these terms.", "rates": "Transition-state theory from the free reactants over each saddle, with Eckart's tunnelling. That is in series with their meeting, as hard spheres 5 Å across, and with the products' parting, by detailed balance with such a meeting (or for a single product, with its falling apart at kT/h). They're forward rates, in the limit of high pressure, with any complex in a steady state. An error of 10 kJ/mol changes one eightfold at 300 °C. The shared entropies' error can be tenfold too, and isn't in the spread."}, "known_errors": ["Against measurements on small molecules, ωB97M-V missed three of our five marks. Its reaction enthalpies are off by 7 kJ/mol on average (8%) in 27 cases with no transition metal, which passed, and by 20 (24%) in 14 with one, which missed. Its 16 rates of abstraction are off threefold on average, which passed. Its 12 other rates are off twentyfold, and their changes between like cases by 106%, which missed. The worst are its only two of transition metals: Ti(NMe2)4 with NH3 is ten million times too slow, for no known reason, and Fe(CO)4 with H2, which changes spin, 20,000 times too fast. Its 20 activation energies are off by 7 kJ/mol (42%), which missed. In that order CCSD(T), which lacks that Ti case, is off by 6%, 16%, elevenfold, eightfold and 21%. Four more cases have no calculated rate. Nearly all the rates are of silanes and germanes, and none is of Mo, W, Ru, Rh or Ir, nor of an exchange between centres, a silylation, an addition to an oxo or a transfer of O.", "In 47 random cases with a rate, most of them small, a separate search from other random starts gave one over ten times higher in 1 (2%), by 300,000 times, and over ten times lower in 2.", "DFT refines only the potential's lowest saddle for a stage, unless that fails. "], "molecules": {"Pt(CH3)2(CO)2": {"spin": "singlet", "reacting_bonds": ["Pt–C 2.09 Å, order 0.88"], "charges_e": ["Pt +0.27"], "dipole_D": 1.46, "symmetry_number": 2}, "SiH2Cl2": {"spin": "singlet", "reacting_bonds": ["Si–Cl 2.04 Å, order 1.18"], "charges_e": ["Si +0.35"], "dipole_D": 1.23, "symmetry_number": 2}, "Pt(CH3)Cl(CO)2": {"spin": "singlet", "reacting_bonds": ["Pt–Cl 2.30 Å, order 0.77"], "charges_e": ["Pt +0.30"], "dipole_D": 3.94, "symmetry_number": 1}, "SiH2ClCH3": {"spin": "singlet", "reacting_bonds": ["Si–C 1.86 Å, order 1.13"], "charges_e": ["Si +0.35"], "dipole_D": 1.95, "symmetry_number": 1}}, "reaction_enthalpy_at_298_K_kJ_mol": {"ωB97M-V": -13.6, "PW6B95-D3(BJ)": -15.4, "PBE0-D3(BJ)": -14.9, "r²SCAN-D4": -15.1, "CCSD(T)": -9.9, "range": "5.5 kJ/mol, 40% of their mean size", "signs": "agree"}, "of_which_zero_point_kJ_mol": -0.3, "reaction_entropy_at_298_K_J_mol_K": 3.9, "ωB97M-V_reaction_free_energy_at_1_bar_kJ_mol": {"100 °C": -15.1, "200 °C": -15.6, "300 °C": -16.1, "400 °C": -16.7}, "paths": [{"whole_spin": "singlet", "tries": 128, "path": "The lowest found. A lower one may exist.", "stages": [{"saddle_between": "the reactants' complex and the products' complex, by descents on the potential, whose saddle is like this one", "imaginary_mode_cm-1": "64i", "enthalpy_over_the_free_reactants_at_298_K_kJ_mol": {"ωB97M-V": 160.7, "PW6B95-D3(BJ)": 155.7, "PBE0-D3(BJ)": 159.5, "r²SCAN-D4": 167.6, "range": "11.9 kJ/mol, 7% of their mean size", "signs": "agree"}, "of_which_zero_point_kJ_mol": 4.2, "entropy_at_298_K_J_mol_K": -197.6, "parting": ["Pt–C 2.32 Å, order 0.35", "Si–Cl 2.29 Å, order 0.78"], "forming": ["Pt–Cl 2.99 Å, order 0.19", "Si–C 1.96 Å, order 0.88"], "charge_on_the_first_reactants_atoms_e": 0.53, "structure_Å": "Pt 0.00 0.00 0.00; C -0.23 -0.28 -2.29; H -1.03 -0.08 -3.01; H -0.28 0.73 -1.77; H 0.76 -0.32 -2.77; C 1.94 0.66 -0.36; H 1.98 1.76 -0.31; H 2.22 0.31 -1.36; H 2.66 0.23 0.35; C 0.44 0.38 1.77; O 0.74 0.61 2.84; C -1.95 -0.45 0.41; O -2.99 -0.58 0.81; Cl -2.87 -1.66 -2.39; Si -0.74 -2.13 -1.85; H -0.48 -2.94 -3.04; H -1.25 -2.72 -0.60; Cl 1.34 -2.50 -0.95"}]}], "rates": {"°C": [100, 200, 300, 400], "log10_rate_constant_cm3_per_molecule_and_s": {"ωB97M-V": [-39.2, -34.3, -31.1, -28.7], "PW6B95-D3(BJ)": [-38.6, -33.8, -30.6, -28.4], "PBE0-D3(BJ)": [-39.1, -34.2, -31.0, -28.7], "r²SCAN-D4": [-40.2, -35.1, -31.7, -29.3], "range": [1.6, 1.3, 1.1, 0.9]}, "ωB97M-V_log10_chance_per_collision": [-29.7, -24.8, -21.6, -19.3], "ωB97M-V_limited_at_300_°C_by": "a saddle", "ωB97M-V_tunnelling_factor_at_the_highest_saddle": [1.0, 1.0, 1.0, 1.0]}, "doubts": ["Some of these results are doubtful; see the notes after them."], "notes_on_the_results": {"doubts": ["On the potential the singlet saddle's descent towards the reactants stops in a strained form, about 149 kJ/mol over them. The way between the two wasn't sought, so the barrier may be higher."]}, "run_times": ["search over shapes, conformers and spins, with the learned potential OrbMol-v2, 4 runs (5 to 13 atoms): 13 to 45 s each on 4 vCPUs (AMD EPYC, Intel Xeon).", "ωB97X-D3(BJ) relaxations and vibrations, and single points in four functionals, in PySCF, 2 runs (10 to 13 atoms): 328 to 477 s each on 8 vCPUs (AMD EPYC).", "ωB97X-D3(BJ) relaxations and vibrations, and single points in four functionals, in PySCF, 2 runs (5 to 8 atoms): 65 to 66 s each on 4 vCPUs (AMD EPYC).", "search for a reaction's path, with the learned potential OrbMol-v2, 2 runs (18 atoms): 546 to 603 s each on 16 vCPUs (AMD EPYC).", "ωB97X-D3(BJ) saddle search and vibrations, and single points in four functionals, in PySCF (18 atoms): 1,628 s on 16 vCPUs (AMD EPYC).", "CCSD(T) in a triple-zeta basis, and MP2 in that and a quadruple-zeta one, in PySCF, 2 runs (10 to 13 atoms): 1,500 to 2,012 s each on 16 vCPUs (AMD EPYC, Intel Xeon).", "CCSD(T) in a triple-zeta basis, and MP2 in that and a quadruple-zeta one, in PySCF, 2 runs (5 to 8 atoms): 63 to 145 s each on 4 vCPUs (AMD EPYC)."]}